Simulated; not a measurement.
{"material": "Pnma MoO₃(100) on F-43m AlSb(110)", "family": "junctions of semiconductors and insulators", "design": {"substrate": "AlSb", "film": "MoO3", "fit": 1}, "method": "One abrupt interface between two stoichiometric slabs in vacuum, at 0 K, with the film strained to the substrate. Indices are on the axes of each space group's standard setting. Each crystal was relaxed beforehand in r²SCAN+rVV10 in VASP. The learned potential PET-MAD ranked its faces and endings, and with D3 chose the arrangement, and but for magnetic metals and some other magnets set the film's thinning and inner displacements and each slab's far face, which DFT holds as they are. r²SCAN+rVV10 in our DFT code (PAW, 480 eV, dipole correction) relaxed up to 6 Å on each side of the interface, and the same atoms of each slab alone, for up to three pairs of endings. The values are those of the pair with the highest work of separation less the cost of its two cuts, which is the potential's less what the bare slabs gain in DFT. Band edges are those of the unstrained bulk crystals in HSE06, plus any spin–orbit shift from r²SCAN in VASP, lined up by the atoms' potentials in each slab's middle, and followed to the interface along any field there.", "check_against_measurements": {"summary": "The valence offsets were compared with published measurements on 103 pairs, whatever face was measured, and the conduction offsets on 40, many of them derived from measured gaps. They were 0.91 and 0.93 eV off (root mean square). Half of the valence offsets were within 0.38 eV, but 19 missed by over 1 eV, and the worst by 3.9 eV. Sorted afterwards, those with a face that is said to be made neutral by a partly filled plane, or with a warning of a field, did no better than predicting no change, and those with a gap of over 6 eV were about 1.2 eV off. The work and the dipole are unchecked. About a fifth of the library was added after this comparison: most of its magnets, ordered alloys and semimetals, every crystal of over 24 atoms, and those with Pr, Nd or a noble gas.", "properties": {"valence offset": {"bar": "missed, with a mean error in a change of 0.92 eV, against a bar of 0.35 and 1.76 for predicting no change", "least_change_taken_as_resolved": "0.95 eV"}, "conduction offset": {"bar": "missed, with a mean error in a change of 0.70 eV, against a bar of 0.35 and 1.42 for predicting no change", "least_change_taken_as_resolved": "0.95 eV"}}}, "known_limit": "Our DFT code often warns that a k-mesh, which is shifted off Γ, lacks the crystal's symmetry. For 107 bulk crystals with that warning, the HSE06 gaps were within 0.1 eV of VASP's. Its effect on the slabs is untested.", "warnings": ["Nothing tests how far the two crystals would react in time, or whether this interface could be grown. Other faces, endings or oxygen contents can give very different values."], "caution": "Some of these results are doubtful; see the notes after them.", "substrate": {"formula": "AlSb", "space_group": "F-43m", "lattice_lengths_A": [6.165, 6.165, 6.165], "face": "(110)", "cells_in_the_ending": 1, "outer_planes_before_relaxing": "AlSb, AlSb at 2.2 Å", "on_the_relaxed_bare_face": "each element's outermost atom lies at a depth of 0.0 Å for Sb and 0.8 Å for Al", "hse06_gap_eV": 1.55, "r2scan_rvv10_gap_without_spin_orbit_coupling_eV": 1.45, "spin_orbit_coupling_included": true, "bare_ionisation_energy_eV": 5.07, "bare_electron_affinity_eV": 3.51}, "film": {"formula": "MoO3", "space_group": "Pnma", "lattice_lengths_A": [13.616, 3.687, 3.901], "face": "(100)", "cells_in_the_ending": 1, "outer_planes_before_relaxing": "O, MoO at 1.8 Å, O at 2.2 Å", "on_the_relaxed_bare_face": "each element's outermost atom lies at a depth of 0.0 Å for O and 1.7 Å for Mo", "note": "The lattice lengths are the unstrained crystal's, and the bare levels the strained film's.", "hse06_gap_eV": 3.2, "r2scan_rvv10_gap_without_spin_orbit_coupling_eV": 2.25, "spin_orbit_coupling_included": true, "bare_ionisation_energy_eV": 9.52, "bare_electron_affinity_eV": 6.32}, "fit": "6 cells of MoO₃(100) on 3 of AlSb(110), with [001] along [1-1-2], in 80.6 Å² and 210 atoms; the film is strained by −3.2% and −3.5% in the plane and +4.3% along its normal", "values": {"valence_offset_eV": -2.09, "conduction_offset_eV": -0.44, "work_of_separation_J_per_m2": 1.02, "shortest_distance_across_A": 1.72, "interface_dipole_eV": 2.37, "alignment": "staggered (type II), with the lower conduction edge in MoO₃ and the higher valence edge in AlSb"}, "standard_errors": {}, "definitions": {"valence_offset_eV": "The film's valence edge less the substrate's.", "conduction_offset_eV": "The film's conduction edge less the substrate's.", "work_of_separation_J_per_m2": "The energy to part the interface into two relaxed slabs, with the film still strained.", "shortest_distance_across_A": "The shortest distance between an atom of the substrate and one of the film.", "interface_dipole_eV": "How far joining raises the film's levels against the substrate's, from where a common vacuum level puts them."}, "search": ["the learned potential PET-MAD, with D3's dispersion, relaxed 32 placings, and has a work of separation of 0.96 J/m² for this one", "AlSb ends, before relaxing and in one cell of its face, in AlSb, AlSb at 2.2 Å", "MoO₃ ends, before relaxing and in one cell of its face, in O, MoO at 1.8 Å, O at 2.2 Å"], "other_endings": [], "bonding": "shortest distance across 1.72 Å (O–Al, the film's atom first); contacts within 1.17 times their covalent radii and 0.7 Å of both atoms' shortest: O–Al 3.7 per nm² at 1.72–1.77 Å, O–Sb 2.5 per nm² at 2.01–2.05 Å", "structure": {"cell_A": [[4.359, 6.165, 0.0], [-8.719, 6.165, 0.0], [0.0, 0.0, 57.6]], "symbols": "Al Sb Al Sb Al Sb Al Sb Al Sb Al Sb Al Sb Al Sb Al Sb Al Sb Al Sb Al Sb Al Sb Al Sb Al Sb Al Sb Al Sb Al Sb Al Sb Al Sb Al Sb Al Sb Al Sb Al Sb Al Sb Al Sb Al Sb Al Sb Al Sb Al Sb Al Sb Al Sb Al Sb O Mo O O O O Mo O O Mo O O O O Mo O O Mo O O O O Mo O O Mo O O O O Mo O O Mo O O O O Mo O O Mo O O O O Mo O O Mo O O O O Mo O O Mo O O O O Mo O O Mo O O O O Mo O O Mo O O O O Mo O O Mo O O O O Mo O O Mo O O O O Mo O O Mo O O O O Mo O O Mo O O O O Mo O O Mo O O O O Mo O O Mo O O O O Mo O O Mo O O O O Mo O O Mo O O O O Mo O", "substrate_atoms": 66, "positions_from_the_learned_potential_A": [[-4.37, 6.65, 7.33], [-2.18, 7.9, 6.52], [-2.18, 9.22, 8.84], [-4.36, 10.77, 8.98], [-4.36, 6.19, 11.14], [-2.18, 7.74, 11.1], [-2.18, 9.25, 13.3], [-4.36, 10.79, 13.3], [-4.36, 6.17, 15.48], [-2.18, 7.71, 15.48], [-2.18, 9.25, 17.66], [-4.36, 10.79, 17.66], [-4.36, 6.17, 19.84], [-2.18, 7.71, 19.84], [-2.18, 9.25, 22.02], [-4.36, 10.79, 22.02], [-4.36, 6.17, 24.2], [-2.16, 7.7, 24.21], [-2.16, 9.28, 26.35], [-4.44, 10.63, 26.32], [-4.35, 6.18, 28.55], [-2.12, 7.7, 28.49], [-0.01, 0.49, 7.33], [-6.54, 7.9, 6.52], [-6.54, 9.22, 8.84], [0.0, 4.61, 8.98], [-0.0, 0.02, 11.14], [-6.54, 7.74, 11.1], [-6.54, 9.25, 13.3], [0.0, 4.62, 13.3], [0.0, 0.0, 15.48], [-6.54, 7.71, 15.48], [-6.54, 9.25, 17.66], [0.0, 4.62, 17.66], [-8.72, 6.17, 19.84], [-6.54, 7.71, 19.84], [2.18, 3.08, 22.02], [0.0, 4.62, 22.02], [4.32, 6.11, 24.2], [-6.59, 7.65, 24.18], [2.05, 3.04, 26.33], [0.01, 4.73, 26.49], [3.91, 5.92, 28.48], [-6.77, 7.26, 28.21], [-0.01, 6.65, 7.33], [-2.18, 1.73, 6.52], [-2.18, 3.06, 8.84], [-4.36, 4.61, 8.98], [-0.0, 6.19, 11.14], [-2.18, 1.57, 11.1], [-2.18, 3.08, 13.3], [-4.36, 4.62, 13.3], [0.0, 6.17, 15.48], [-2.18, 1.54, 15.48], [-2.18, 3.08, 17.66], [-4.36, 4.62, 17.66], [0.0, 6.17, 19.84], [-2.18, 1.54, 19.84], [-2.18, 3.08, 22.02], [-4.36, 4.62, 22.02], [0.03, 6.16, 24.22], [-2.17, 1.54, 24.14], [-2.09, 3.1, 26.28], [-4.3, 4.62, 26.39], [0.29, 6.47, 28.58], [-2.0, 1.83, 28.5], [2.34, 5.89, 51.08], [2.39, 5.97, 49.42], [-0.96, 1.22, 49.12], [-5.02, 10.9, 48.81], [0.11, 2.73, 46.82], [-8.3, 6.24, 46.5], [-7.3, 7.66, 46.2], [-7.25, 7.74, 44.53], [-1.08, 1.06, 43.84], [-1.14, 0.98, 42.17], [0.02, 2.65, 41.88], [-8.27, 6.33, 41.56], [-1.03, 1.14, 39.69], [-4.95, 10.97, 39.36], [-8.16, 6.49, 39.07], [-8.23, 6.41, 37.41], [2.31, 5.9, 36.77], [2.37, 5.96, 35.11], [-0.96, 1.22, 34.83], [-5.0, 10.96, 34.47], [0.02, 2.62, 32.48], [-8.15, 6.37, 31.66], [-7.12, 8.02, 31.79], [-6.94, 8.2, 30.01], [0.16, 2.81, 51.08], [0.21, 2.88, 49.42], [1.22, 4.3, 49.12], [-7.2, 7.82, 48.81], [2.29, 5.81, 46.82], [-6.12, 9.33, 46.5], [-5.13, 10.74, 46.2], [-5.07, 10.82, 44.53], [1.1, 4.14, 43.84], [1.04, 4.06, 42.17], [2.2, 5.74, 41.88], [-6.09, 9.41, 41.56], [1.15, 4.22, 39.69], [-7.13, 7.89, 39.36], [-5.98, 9.58, 39.07], [-6.05, 9.5, 37.41], [0.13, 2.82, 36.77], [0.18, 2.88, 35.11], [1.17, 4.35, 34.79], [-7.2, 7.87, 34.47], [2.4, 5.97, 32.46], [-6.17, 9.6, 31.97], [-4.96, 11.08, 31.72], [-5.05, 11.04, 29.9], [-3.47, 10.0, 51.08], [-3.42, 10.08, 49.42], [-6.77, 5.33, 49.12], [-2.11, 8.84, 48.81], [-5.71, 6.84, 46.82], [-5.4, 4.19, 46.5], [-4.4, 5.61, 46.2], [-4.35, 5.68, 44.53], [-6.89, 5.17, 43.84], [-6.96, 5.09, 42.17], [-5.79, 6.76, 41.88], [-5.36, 4.27, 41.56], [-6.84, 5.25, 39.69], [-2.04, 8.92, 39.36], [-5.25, 4.44, 39.07], [-5.32, 4.36, 37.41], [-3.51, 10.01, 36.77], [-3.46, 10.07, 35.1], [-6.76, 5.32, 34.78], [-2.15, 8.85, 34.32], [-5.73, 6.98, 32.44], [-5.46, 4.29, 32.17], [-4.36, 5.75, 32.0], [-4.41, 5.59, 30.18], [-5.65, 6.92, 51.08], [-5.6, 6.99, 49.42], [-4.59, 8.41, 49.12], [-4.29, 5.76, 48.81], [-3.53, 9.92, 46.82], [-3.22, 7.27, 46.5], [-2.22, 8.69, 46.2], [-2.17, 8.76, 44.53], [-4.71, 8.25, 43.84], [-4.78, 8.17, 42.17], [-3.61, 9.85, 41.88], [-3.18, 7.35, 41.56], [-4.66, 8.33, 39.69], [-4.22, 5.84, 39.36], [-3.07, 7.52, 39.07], [-3.14, 7.44, 37.41], [-5.69, 6.93, 36.77], [-5.65, 7.0, 35.11], [-4.63, 8.44, 34.81], [-4.27, 5.86, 34.32], [-3.65, 9.95, 32.4], [-3.2, 7.31, 31.91], [-2.17, 8.86, 31.96], [-2.05, 8.96, 30.13], [-0.57, 7.95, 51.08], [-0.51, 8.02, 49.42], [-3.87, 3.27, 49.12], [0.8, 6.79, 48.81], [-2.8, 4.78, 46.82], [-2.49, 2.13, 46.5], [-1.49, 3.55, 46.2], [-1.44, 3.63, 44.53], [-3.98, 3.11, 43.84], [-4.05, 3.03, 42.17], [-2.89, 4.71, 41.88], [-2.45, 2.22, 41.56], [-3.94, 3.2, 39.69], [0.86, 6.86, 39.36], [-2.35, 2.38, 39.07], [-2.42, 2.3, 37.41], [-0.6, 7.96, 36.77], [-0.57, 8.03, 35.11], [-3.98, 3.34, 34.81], [0.83, 6.91, 34.36], [-2.85, 4.74, 32.47], [-2.56, 2.14, 31.68], [-1.53, 3.56, 31.88], [-1.25, 3.98, 30.26], [-2.75, 4.86, 51.08], [-2.69, 4.94, 49.42], [-1.69, 6.36, 49.12], [-1.38, 3.7, 48.81], [-0.62, 7.86, 46.82], [-0.31, 5.22, 46.5], [0.69, 6.63, 46.2], [0.74, 6.71, 44.53], [-1.8, 6.19, 43.84], [-1.87, 6.12, 42.17], [-0.71, 7.79, 41.88], [-0.27, 5.3, 41.56], [-1.76, 6.28, 39.69], [-1.32, 3.78, 39.36], [-0.17, 5.47, 39.07], [-0.24, 5.39, 37.41], [-2.78, 4.87, 36.77], [-2.73, 4.94, 35.11], [-1.68, 6.36, 34.8], [-1.46, 3.68, 34.51], [-0.63, 7.85, 32.39], [-0.28, 5.15, 32.54], [0.64, 6.56, 32.08], [0.47, 6.21, 30.32]], "relaxed_positions_A": [[-4.37, 6.65, 7.33], [-2.18, 7.9, 6.52], [-2.18, 9.22, 8.84], [-4.36, 10.77, 8.98], [-4.36, 6.19, 11.14], [-2.18, 7.74, 11.1], [-2.18, 9.25, 13.3], [-4.36, 10.79, 13.3], [-4.36, 6.17, 15.48], [-2.18, 7.71, 15.48], [-2.18, 9.25, 17.66], [-4.36, 10.79, 17.66], [-4.36, 6.17, 19.84], [-2.18, 7.71, 19.84], [-2.18, 9.25, 22.02], [-4.36, 10.79, 22.02], [-4.35, 6.18, 24.2], [-2.14, 7.7, 24.2], [-2.15, 9.33, 26.32], [-4.44, 10.66, 26.34], [-4.33, 6.2, 28.53], [-2.1, 7.72, 28.44], [-0.01, 0.49, 7.33], [-6.54, 7.9, 6.52], [-6.54, 9.22, 8.84], [0.0, 4.61, 8.98], [-0.0, 0.02, 11.14], [-6.54, 7.74, 11.1], [-6.54, 9.25, 13.3], [0.0, 4.62, 13.3], [0.0, 0.0, 15.48], [-6.54, 7.71, 15.48], [-6.54, 9.25, 17.66], [0.0, 4.62, 17.66], [-8.72, 6.17, 19.84], [-6.54, 7.71, 19.84], [2.18, 3.08, 22.02], [0.0, 4.62, 22.02], [4.32, 6.12, 24.21], [-6.58, 7.66, 24.19], [2.06, 3.02, 26.36], [0.02, 4.73, 26.48], [3.92, 5.91, 28.55], [-6.78, 7.26, 28.3], [-0.01, 6.65, 7.33], [-2.18, 1.73, 6.52], [-2.18, 3.06, 8.84], [-4.36, 4.61, 8.98], [-0.0, 6.19, 11.14], [-2.18, 1.57, 11.1], [-2.18, 3.08, 13.3], [-4.36, 4.62, 13.3], [0.0, 6.17, 15.48], [-2.18, 1.54, 15.48], [-2.18, 3.08, 17.66], [-4.36, 4.62, 17.66], [0.0, 6.17, 19.84], [-2.18, 1.54, 19.84], [-2.18, 3.08, 22.02], [-4.36, 4.62, 22.02], [0.05, 6.16, 24.22], [-2.15, 1.55, 24.15], [-2.06, 3.07, 26.3], [-4.27, 4.63, 26.37], [0.31, 6.51, 28.54], [-1.95, 1.87, 28.58], [2.25, 5.79, 50.91], [2.3, 5.87, 49.25], [-1.05, 1.12, 48.95], [-5.11, 10.8, 48.63], [0.01, 2.63, 46.64], [-8.39, 6.15, 46.32], [-7.4, 7.56, 46.02], [-7.34, 7.64, 44.36], [-1.17, 0.96, 43.66], [-1.24, 0.88, 41.99], [-0.07, 2.56, 41.71], [-8.36, 6.23, 41.38], [-1.12, 1.04, 39.51], [-5.04, 10.88, 39.18], [-8.25, 6.4, 38.9], [-8.32, 6.31, 37.23], [2.21, 5.8, 36.59], [2.21, 5.76, 34.93], [-0.98, 1.16, 34.7], [-4.98, 11.0, 34.19], [-0.03, 2.66, 32.41], [-8.16, 6.36, 31.73], [-7.18, 7.96, 31.88], [-6.98, 8.16, 30.09], [0.07, 2.71, 50.91], [0.12, 2.78, 49.25], [1.13, 4.2, 48.95], [-7.29, 7.72, 48.63], [2.19, 5.71, 46.64], [-6.21, 9.23, 46.32], [-5.22, 10.64, 46.02], [-5.16, 10.72, 44.36], [1.01, 4.04, 43.66], [0.94, 3.96, 41.99], [2.11, 5.64, 41.71], [-6.18, 9.31, 41.38], [1.06, 4.12, 39.51], [-7.22, 7.79, 39.18], [-6.07, 9.48, 38.9], [-6.14, 9.4, 37.23], [0.03, 2.72, 36.59], [0.01, 2.67, 34.93], [1.16, 4.28, 34.64], [-7.2, 7.89, 34.16], [2.38, 5.99, 32.47], [-6.19, 9.6, 31.99], [-5.01, 11.03, 31.8], [-5.07, 11.04, 29.97], [-3.57, 9.9, 50.91], [-3.51, 9.98, 49.25], [-6.87, 5.23, 48.95], [-2.2, 8.74, 48.63], [-5.8, 6.74, 46.64], [-5.49, 4.09, 46.32], [-4.49, 5.51, 46.02], [-4.44, 5.58, 44.36], [-6.98, 5.07, 43.66], [-7.05, 4.99, 41.99], [-5.89, 6.67, 41.71], [-5.45, 4.17, 41.38], [-6.94, 5.15, 39.51], [-2.13, 8.82, 39.18], [-5.34, 4.34, 38.9], [-5.42, 4.26, 37.23], [-3.6, 9.91, 36.59], [-3.65, 9.86, 34.93], [-6.82, 5.28, 34.64], [-2.19, 8.88, 34.18], [-5.68, 6.96, 32.41], [-5.43, 4.3, 32.06], [-4.3, 5.82, 31.92], [-4.35, 5.55, 30.12], [-5.75, 6.82, 50.91], [-5.69, 6.89, 49.25], [-4.69, 8.31, 48.95], [-4.38, 5.66, 48.63], [-3.62, 9.82, 46.64], [-3.31, 7.17, 46.32], [-2.31, 8.59, 46.02], [-2.26, 8.67, 44.36], [-4.8, 8.15, 43.66], [-4.87, 8.07, 41.99], [-3.71, 9.75, 41.71], [-3.27, 7.26, 41.38], [-4.76, 8.23, 39.51], [-4.31, 5.74, 39.18], [-3.16, 7.42, 38.9], [-3.24, 7.34, 37.23], [-5.78, 6.83, 36.59], [-5.82, 6.78, 34.92], [-4.73, 8.42, 34.68], [-4.27, 5.92, 34.19], [-3.63, 9.89, 32.32], [-3.16, 7.32, 31.73], [-2.11, 8.92, 31.85], [-1.95, 8.99, 30.03], [-0.66, 7.85, 50.91], [-0.61, 7.92, 49.25], [-3.96, 3.17, 48.95], [0.7, 6.69, 48.63], [-2.89, 4.68, 46.64], [-2.58, 2.04, 46.32], [-1.58, 3.45, 46.02], [-1.53, 3.53, 44.36], [-4.08, 3.01, 43.66], [-4.14, 2.93, 41.99], [-2.98, 4.61, 41.71], [-2.55, 2.12, 41.38], [-4.03, 3.1, 39.51], [0.77, 6.76, 39.18], [-2.44, 2.28, 38.9], [-2.51, 2.2, 37.23], [-0.69, 7.86, 36.59], [-0.74, 7.82, 34.93], [-4.05, 3.31, 34.67], [0.85, 6.95, 34.24], [-2.86, 4.79, 32.53], [-2.58, 2.27, 31.69], [-1.32, 3.93, 31.87], [-1.22, 4.24, 30.21], [-2.84, 4.76, 50.91], [-2.79, 4.84, 49.25], [-1.78, 6.26, 48.95], [-1.48, 3.61, 48.63], [-0.71, 7.77, 46.64], [-0.4, 5.12, 46.32], [0.6, 6.53, 46.02], [0.65, 6.61, 44.36], [-1.9, 6.1, 43.66], [-1.96, 6.02, 41.99], [-0.8, 7.69, 41.71], [-0.37, 5.2, 41.38], [-1.85, 6.18, 39.51], [-1.41, 3.68, 39.18], [-0.26, 5.37, 38.9], [-0.33, 5.29, 37.23], [-2.87, 4.78, 36.59], [-2.92, 4.72, 34.93], [-1.73, 6.31, 34.68], [-1.44, 3.71, 34.33], [-0.69, 7.88, 32.51], [-0.23, 5.28, 32.41], [0.82, 6.92, 32.0], [0.51, 6.44, 30.3]], "largest_force_eV_per_A": 0.079}, "notes_on_the_results": {"warnings": ["The joined cell has next to no gap in r²SCAN, so the offsets depend on how the states there are filled."]}, "run_times": ["structure search with the learned potential PET-MAD and D3 (210 atoms): 519 s on 16 vCPUs (Intel Xeon).", "r²SCAN+rVV10 potentials and edges of a bulk crystal in our DFT code, 2 runs (2 to 16 atoms): 6 to 8 s each on 16 vCPUs (AMD EPYC).", "HSE06 band edges of a bulk crystal in our DFT code, 2 runs (2 to 16 atoms): 13 to 15 s each on 16 vCPUs (AMD EPYC, Intel Xeon).", "r²SCAN+rVV10 relaxation of a slab in our DFT code, 4 runs (66 to 210 atoms): 24 to 1,765 s each on 16 vCPUs (AMD EPYC).", "r²SCAN+rVV10 single point of a slab in our DFT code, 3 runs (66 to 210 atoms): 50 to 273 s each on 16 vCPUs (AMD EPYC, Intel Xeon)."]}